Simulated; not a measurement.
{"step": "Sc(CH3CH(CH2)CH3)I2* → Sc(CH3C(CH2)CH3)I2* + H*", "abbreviations": {"CH3CH(CH2)CH3": "isobutyl, C4H9"}, "face": "Al₃Sc(111)", "method": "r²SCAN+rVV10 single points in two plane-wave PAW programs, our DFT code and VASP 6.6.1 (at 600 eV, mostly on its GW or hard potentials, with real-space projectors and from a rough start in RPBE), on a saddle and the minima on its two sides, as rev-vdW-DF2 made them from a learned potential's path. They share the slab of 64 atoms, the k-mesh and the smearing. Both values are without spin, so that they can be compared. rev-vdW-DF2 found no moment at the saddle, though r²SCAN may have a lower, magnetic state. The minima needn't be the lowest states of the reactants and products, and a star marks what is adsorbed. This tests the programs, and says nothing of the functional's own error.", "bonded": {"before": "Sc to 3 Al; I to 1 Sc (×2)", "top": "Sc to 3 Al; H to 1 Al; I to 1 Sc (×2)", "after": "Sc to 3 Al; H to 1 Al and 1 Sc; I to 1 Sc (×2)"}, "top_above_the_minimum_before_it_eV": {"our DFT code": 0.415, "VASP": 0.414, "difference": "0.001 eV, 0.2% of their mean size"}, "top_above_the_minimum_after_it_eV": {"our DFT code": 0.403, "VASP": 0.404, "difference": "0.001 eV, 0.2% of their mean size"}, "run_times": ["r²SCAN+rVV10 single point on a slab in our DFT code, with a search for lower electronic states, 3 runs (80 atoms): 87 to 245 s each on 16 vCPUs (AMD EPYC, Intel Xeon)."]}